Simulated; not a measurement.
{"reaction": "NbI5 + BH3 → NbHI4 + BH2I", "what": "Exchange of ligands in the gas: I on Nb changes places with H on the B of BH3.", "about": "One reaction of two uncharged molecules in the gas. The first is a precursor for atomic layer or chemical vapour deposition, a fragment of one or the product of its earlier exchanges, and the other a co-reactant, etchant, by-product or radical that it may meet. Such reactions run where doses overlap, and are only analogues of those on a surface. The reaction was listed by rule, so the same pair may react faster in another way, and its molecules may never have been made. Each is taken as a monomer, though some, such as BH3 and many of Al's, dimerise. Formulas show which atoms are joined, and no multiple bonds.", "method": {"program": "PySCF 2.15.1, in Gaussian basis sets with density fitting. Elements beyond Kr have scalar-relativistic core potentials, and lighter ones no relativity.", "search": "The learned potential OrbMol-v2 searched each molecule's shapes, conformers and spins. It sought the path from random guesses with the bonds half made, and by drawing the free molecules together, and followed each saddle down on both sides. Isomers of one complex are taken to interconvert freely.", "structures": "The lowest few forms of each molecule and the lowest path's saddles were relaxed in ωB97X-D3(BJ), in def2-TZVP with def2-SVP on C and H. So were that path's intermediates, and the reactants' complex and the deepest one where the potential binds them by over 34 kJ/mol, in one whole spin. That functional also gave the harmonic vibrations (by finite differences), the dipoles, the Mayer bond orders and the Hirshfeld charges, whose free atoms are spherical, spin-restricted Hartree–Fock ones.", "energies": "Single points on those structures in def2-TZVPD, with no counterpoise correction. ωB97M-V is the main method, and each molecule has the spin that is lowest in it. Open shells are unrestricted, and so is a singlet saddle, pair's complex or molecule with a partly filled d shell, where ωB97X-D3(BJ) finds that lower. Those states were tested for stability only in that functional, from which the others start. The d⁰ molecules of Cr, Ru and Os were tested too, unless a doubt says otherwise, but are taken as open shells only where all four functionals prefer that by 8 kJ/mol or more, since exact exchange favours it. Other singlet molecules are restricted and untested. r²SCAN has no exact exchange, and usually puts barriers too low. Spin–orbit coupling is left out, but for the levels of free O, OH and halogen atoms, which are from separate first-order PBE0 runs in our DFT code.", "CCSD(T)": "On restricted Hartree–Fock orbitals with a frozen core, in def2-TZVPP, plus MP2's change on going to def2-QZVPP. It isn't extrapolated to a complete basis. Transition metals' outer s and p shells, and the d shells of Ga to Br and In to I, are correlated in these valence bases with no counterpoise correction, which overbinds their saddles and complexes (by up to 26 kJ/mol, or 39%, in a few tests in MP2).", "thermal_terms": "Ideal gases at 1 bar, of rigid rotors with unscaled harmonic vibrations, each in one conformer. The entropy of modes under about 100 cm⁻¹ is damped by Grimme's formula. All the methods share these terms.", "rates": "Transition-state theory from the free reactants over each saddle, with Eckart's tunnelling. That is in series with their meeting, as hard spheres 5 Å across, and with the products' parting, by detailed balance with such a meeting (or for a single product, with its falling apart at kT/h). They're forward rates, in the limit of high pressure, with any complex in a steady state. An error of 10 kJ/mol changes one eightfold at 300 °C. The shared entropies' error can be tenfold too, and isn't in the spread."}, "known_errors": ["Against measurements on small molecules, ωB97M-V missed three of our five marks. Its reaction enthalpies are off by 7 kJ/mol on average (8%) in 27 cases with no transition metal, which passed, and by 20 (24%) in 14 with one, which missed. Its 16 rates of abstraction are off threefold on average, which passed. Its 12 other rates are off twentyfold, and their changes between like cases by 106%, which missed. The worst are its only two of transition metals: Ti(NMe2)4 with NH3 is ten million times too slow, for no known reason, and Fe(CO)4 with H2, which changes spin, 20,000 times too fast. Its 20 activation energies are off by 7 kJ/mol (42%), which missed. In that order CCSD(T), which lacks that Ti case, is off by 6%, 16%, elevenfold, eightfold and 21%. Four more cases have no calculated rate. Nearly all the rates are of silanes and germanes, and none is of Mo, W, Ru, Rh or Ir, nor of an exchange between centres, a silylation, an addition to an oxo or a transfer of O.", "In 47 random cases with a rate, most of them small, a separate search from other random starts gave one over ten times higher in 1 (2%), by 300,000 times, and over ten times lower in 2.", "DFT refines only the potential's lowest saddle for a stage, unless that fails. "], "molecules": {"NbI5": {"spin": "singlet", "reacting_bonds": ["Nb–I 2.60 Å, order 1.27"], "charges_e": ["Nb +0.46"], "dipole_D": 0.14, "symmetry_number": 6}, "BH3": {"spin": "singlet", "reacting_bonds": ["B–H 1.20 Å, order 0.98"], "charges_e": ["B +0.18"], "dipole_D": 0.0, "symmetry_number": 6}, "NbHI4": {"spin": "singlet", "reacting_bonds": ["Nb–H 1.69 Å, order 0.92"], "charges_e": ["Nb +0.45"], "dipole_D": 0.61, "symmetry_number": 2}, "BH2I": {"spin": "singlet", "reacting_bonds": ["B–I 2.10 Å, order 1.36"], "charges_e": ["B +0.12"], "dipole_D": 0.52, "symmetry_number": 2}}, "reaction_enthalpy_at_298_K_kJ_mol": {"ωB97M-V": -3.8, "PW6B95-D3(BJ)": 16.5, "PBE0-D3(BJ)": 6.2, "r²SCAN-D4": 6.3, "CCSD(T)": 10.3, "range": "20.3 kJ/mol, 235% of their mean size", "signs": "differ"}, "of_which_zero_point_kJ_mol": 3.3, "reaction_entropy_at_298_K_J_mol_K": 25.2, "ωB97M-V_reaction_free_energy_at_1_bar_kJ_mol": {"100 °C": -13.6, "200 °C": -16.6, "300 °C": -19.6, "400 °C": -22.7}, "paths": [{"whole_spin": "singlet", "tries": 64, "path": "The lowest found. A lower one may exist.", "stages": [{"no_saddle_in_DFT": "On the potential the free reactants can fall together into an intermediate with both the old and the new bonds with no barrier. ωB97X-D3(BJ) single points at 24 places on that approach, from +9 to -86 kJ/mol over those molecules in their lowest spins, rise by 6 kJ/mol, so there may be a barrier of up to about that, but a search from their top found no saddle of this reaction."}, {"no_barrier": "On the potential the free products can fall together into an intermediate with both the old and the new bonds with no barrier. ωB97X-D3(BJ) single points at 17 places on that approach, from +5 to -119 kJ/mol over those molecules in their lowest spins, show none over 4 kJ/mol, though one between two of them wouldn't show, and that functional and basis tend to bind more than ωB97M-V does."}], "lowest_complexes_found": [{"what": "an intermediate with both the old and the new bonds", "enthalpy_over_the_free_reactants_at_298_K_kJ_mol": {"ωB97M-V": -79.3, "PW6B95-D3(BJ)": -91.2, "PBE0-D3(BJ)": -93.7, "r²SCAN-D4": -81.4, "range": "14.4 kJ/mol, 17% of their mean size", "signs": "agree"}, "entropy_at_298_K_J_mol_K": -152.3, "parting": ["Nb–I 2.78 Å, order 0.79", "B–H 1.28 Å, order 0.56"], "forming": ["Nb–H 1.95 Å, order 0.35", "B–I 2.28 Å, order 0.71"], "other_bonds_between_the_two": ["Nb–B 2.77 Å, order 0.22"], "charge_on_the_first_reactants_atoms_e": 0.26}, {"what": "the reactants' complex", "enthalpy_over_the_free_reactants_at_298_K_kJ_mol": {"ωB97M-V": -28.0, "PW6B95-D3(BJ)": -36.7, "PBE0-D3(BJ)": -41.3, "r²SCAN-D4": -36.0, "range": "13.3 kJ/mol, 37% of their mean size", "signs": "agree"}, "entropy_at_298_K_J_mol_K": -120.0, "parting": ["Nb–I 2.72 Å, order 1.03", "B–H 1.20 Å, order 0.97"], "forming": ["Nb–H 3.72 Å, order 0.00", "B–I 2.46 Å, order 0.50"], "charge_on_the_first_reactants_atoms_e": 0.33}]}], "rates": {"no_saddle": "The methods enter only by the reaction's free energy, so their agreement says nothing of the rate's error.", "°C": [100, 200, 300, 400], "log10_rate_constant_cm3_per_molecule_and_s": {"ωB97M-V": [-9.2, -9.2, -9.1, -9.1], "PW6B95-D3(BJ)": [-10.6, -10.1, -9.8, -9.6], "PBE0-D3(BJ)": [-9.5, -9.4, -9.3, -9.2], "r²SCAN-D4": [-9.5, -9.4, -9.3, -9.2], "CCSD(T)": [-9.9, -9.6, -9.4, -9.3], "range": [1.4, 0.9, 0.7, 0.5]}, "ωB97M-V_log10_chance_per_collision": [0.0, 0.0, 0.0, 0.0], "ωB97M-V_limited_at_300_°C_by": "the reactants' meeting, so this is only a ceiling, and the need to line up can make the real rate far lower"}, "doubts": ["Some of these results are doubtful; see the notes after them."], "notes_on_the_results": {"doubts": ["A stage of the singlet path has no saddle in DFT, and its rate takes that stage to be no bottleneck."]}, "run_times": ["search over shapes, conformers and spins, with the learned potential OrbMol-v2, 4 runs (4 to 6 atoms): 11 to 17 s each on 4 vCPUs (AMD EPYC).", "ωB97X-D3(BJ) relaxations and vibrations, and single points in four functionals, in PySCF, 2 runs (6 atoms): 525 to 2,190 s each on 8 vCPUs (AMD EPYC).", "ωB97X-D3(BJ) relaxations and vibrations, and single points in four functionals, in PySCF, 2 runs (4 atoms): 14 to 46 s each on 4 vCPUs (AMD EPYC).", "search for a reaction's path, with the learned potential OrbMol-v2 (10 atoms): 113 s on 16 vCPUs (Intel Xeon).", "ωB97X-D3(BJ) single points along a path, and a saddle search from its top, in PySCF (10 atoms): 2,923 s on 16 vCPUs (AMD EPYC).", "ωB97X-D3(BJ) single points along a path, in PySCF (10 atoms): 421 s on 16 vCPUs (AMD EPYC).", "ωB97X-D3(BJ) relaxation of a complex, its vibrations, and single points in four functionals, in PySCF, 2 runs (10 atoms): 1,313 to 1,492 s each on 16 vCPUs (AMD EPYC).", "CCSD(T) in a triple-zeta basis, and MP2 in that and a quadruple-zeta one, in PySCF (6 atoms): 2,899 s on 32 vCPUs (AMD EPYC).", "CCSD(T) in a triple-zeta basis, and MP2 in that and a quadruple-zeta one, in PySCF, 2 runs (4 atoms): 5 to 20 s each on 4 vCPUs (AMD EPYC).", "CCSD(T) in a triple-zeta basis, and MP2 in that and a quadruple-zeta one, in PySCF (6 atoms): 1,899 s on 16 vCPUs (Intel Xeon)."]}